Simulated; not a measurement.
{"material": "amorphous Ge₃₆Sb₅Te₄₀.₇Se₁₈.₃", "family": "chalcogenide glasses", "design": {"Ge": 36, "As": 0, "Sb": 5, "Si": 0, "Ga": 0, "chalcogens": {"Te": 69, "Se": 31}}, "nominal_atomic_percent": {"Ge": 36, "Sb": 5, "Te": 40.71, "Se": 18.29}, "method": "One small cell of this glass, which a learned potential quenched from the melt. r²SCAN-D3 in the DFT code relaxed the atoms without spin, in a cell whose volume the potential had set, and HSE06 was run on the result. A gap lies between a cell's highest filled and lowest empty levels at Γ. The gap without tail states leaves about four orbitals per hundred atoms out of each band. The formation energy is from the elements' crystals, with no correction. The quench is many orders of magnitude faster than any real melt's, and the glass has no hydrogen or pores, so a deposited film may be denser or lighter. This composition may crystallise or unmix when it is really melted. In tests r²SCAN-D3 lowered the potential's resting cells by 20 to 75 meV/atom, so the potential's structures are approximate.", "check_against_measurements": "None of these values has been checked against measurements.", "atoms_in_the_cell": {"Ge": 29, "Sb": 4, "Se": 15, "Te": 33}, "shows_crystalline_order": false, "formation_energy_ev_per_atom": -0.025, "r2scan_gap_ev": 0.623, "r2scan_gap_without_tail_states_ev": 1.096, "hse06_gap_ev": 0.925, "hse06_gap_without_tail_states_ev": 1.441, "relaxation": {"converged": true, "steps": 10, "energy_change_ev": -2.558, "largest_force_left_ev_per_angstrom": 0.063}, "structure_from_the_learned_potential": {"cubic_cell_side_angstrom": 13.708, "positions_angstrom": {"Ge": [[6.472, 7.808, 10.177], [11.624, 13.336, 5.208], [0.841, 7.025, 12.497], [12.246, 9.636, 0.087], [9.402, 5.924, 12.56], [6.095, 4.217, 12.603], [3.06, 5.178, 10.355], [9.088, 13.021, 11.024], [9.526, 7.959, 2.133], [3.155, 8.87, 6.997], [2.688, 7.265, 8.946], [12.625, 5.592, 9.756], [10.874, 9.168, 8.646], [1.236, 2.932, 7.43], [13.209, 0.477, 9.055], [8.138, 13.289, 7.963], [5.973, 12.6, 0.575], [2.712, 11.202, 13.46], [8.114, 0.812, 4.338], [5.816, 1.788, 7.104], [6.622, 9.287, 2.374], [8.767, 1.872, 0.869], [11.686, 2.221, 5.07], [7.811, 9.89, 9.728], [13.503, 10.832, 6.726], [2.978, 0.79, 1.322], [0.666, 4.661, 4.665], [8.049, 4.468, 4.695], [13.51, 13.663, 12.867]], "Sb": [[6.033, 6.476, 7.795], [3.919, 6.824, 3.822], [3.618, 1.365, 10.523], [11.767, 4.944, 1.986]], "Se": [[4.88, 0.938, 13.596], [7.508, 1.844, 8.759], [4.847, 7.882, 1.63], [8.753, 9.717, 7.544], [9.206, 5.611, 1.62], [1.699, 5.25, 6.73], [8.324, 9.383, 0.665], [5.043, 10.838, 12.963], [11.799, 8.513, 2.315], [6.901, 6.646, 12.306], [2.369, 12.267, 1.86], [5.546, 8.938, 6.833], [6.454, 13.529, 5.814], [9.193, 2.4, 5.753], [7.055, 2.098, 2.599]], "Te": [[12.237, 12.227, 0.926], [12.572, 5.272, 12.512], [1.238, 9.048, 0.494], [0.346, 8.02, 10.042], [4.089, 8.774, 10.649], [0.973, 2.042, 0.272], [10.077, 6.699, 9.699], [9.616, 12.487, 3.789], [1.643, 12.46, 11.393], [11.645, 0.916, 11.253], [12.501, 8.463, 6.56], [5.836, 11.688, 3.017], [2.104, 11.081, 7.918], [1.718, 5.613, 2.495], [1.344, 3.147, 10.279], [5.316, 3.898, 9.947], [8.116, 8.307, 4.28], [3.063, 5.712, 12.878], [11.773, 5.186, 4.906], [11.542, 12.377, 7.755], [1.02, 2.017, 4.513], [3.429, 0.853, 7.747], [3.696, 1.906, 3.572], [12.204, 2.707, 7.763], [11.201, 2.132, 1.936], [13.648, 11.919, 4.387], [8.556, 13.005, 0.066], [9.931, 10.443, 11.219], [8.68, 5.883, 7.006], [6.408, 12.114, 9.75], [5.528, 3.972, 5.68], [2.244, 8.938, 4.537], [8.688, 3.257, 12.234]]}}, "structure_relaxed_by_dft": {"cubic_cell_side_angstrom": 13.708, "positions_angstrom": {"Ge": [[6.568, 7.912, 10.07], [11.62, 13.311, 5.21], [0.691, 6.987, 12.605], [11.965, 9.488, 0.201], [9.453, 6.142, 12.63], [6.039, 4.663, 12.654], [3.001, 5.176, 10.323], [8.907, 13.396, 10.988], [9.433, 8.005, 2.416], [2.924, 8.613, 6.869], [2.629, 7.354, 9.078], [12.402, 6.072, 9.669], [10.841, 9.618, 8.677], [1.137, 2.513, 7.451], [13.147, 0.576, 8.985], [8.187, 13.344, 7.828], [6.122, 12.597, 0.485], [2.936, 10.728, 13.035], [8.207, 0.818, 4.291], [5.968, 2.007, 7.191], [6.517, 9.34, 2.365], [8.826, 1.994, 0.901], [11.773, 2.23, 5.169], [7.781, 10.126, 9.76], [13.513, 10.764, 6.665], [2.967, 0.442, 1.316], [0.965, 4.341, 4.58], [8.229, 4.614, 4.91], [13.597, 13.604, 12.806]], "Sb": [[6.009, 6.356, 7.859], [4.031, 6.826, 3.73], [3.423, 1.299, 10.594], [11.843, 5.124, 1.969]], "Se": [[4.877, 0.854, 13.636], [7.677, 1.971, 8.788], [4.587, 8.173, 1.568], [8.654, 9.933, 7.563], [9.302, 5.651, 1.741], [1.987, 4.752, 6.68], [8.344, 9.363, 0.796], [5.53, 10.76, 12.875], [11.742, 8.459, 2.499], [6.9, 6.977, 12.338], [2.431, 11.879, 1.449], [5.265, 8.669, 6.469], [6.46, 0.034, 5.825], [9.33, 2.343, 5.729], [7.092, 2.087, 2.582]], "Te": [[12.288, 12.2, 0.866], [12.521, 5.198, 12.413], [0.842, 8.767, 0.751], [0.39, 8.216, 10.26], [4.172, 8.955, 10.417], [1.117, 1.93, 0.25], [10.166, 7.405, 10.198], [9.568, 12.382, 3.869], [1.712, 12.614, 11.134], [11.764, 0.989, 11.295], [12.43, 8.393, 6.758], [5.932, 11.816, 2.961], [2.202, 10.946, 7.739], [2.245, 5.025, 2.403], [1.274, 3.17, 10.183], [5.34, 4.053, 10.076], [7.68, 8.115, 4.36], [2.977, 5.756, 12.847], [12.188, 5.274, 4.82], [11.596, 12.329, 7.812], [0.79, 1.696, 4.318], [3.636, 0.913, 7.762], [3.523, 1.28, 3.716], [11.972, 2.764, 7.85], [11.268, 2.236, 1.786], [13.493, 11.703, 4.257], [8.72, 13.166, 0.06], [9.785, 10.86, 11.311], [8.667, 5.846, 7.273], [6.429, 12.375, 9.701], [5.618, 3.974, 5.53], [1.691, 8.095, 4.667], [8.556, 3.383, 12.357]]}}, "run_times": ["a learned potential's quench at 0.5 K/ps in LAMMPS, 4 melts to a run, 4 runs (399 to 400 atoms): 4,490 to 5,214 s each on 4 vCPUs (AMD EPYC, Intel Xeon).", "a learned potential's quench of 6 small cells in LAMMPS (81 atoms): 198 s on 4 vCPUs (AMD EPYC).", "r²SCAN-D3 relaxation, 6 runs (79 to 81 atoms): 175 to 427 s each on 16 vCPUs (Intel Xeon).", "r²SCAN-D3 single point, 6 runs (79 to 81 atoms): 13 to 20 s each on 16 vCPUs (Intel Xeon).", "HSE06 single point, 6 runs (79 to 81 atoms): 39 to 79 s each on 16 vCPUs (Intel Xeon)."]}